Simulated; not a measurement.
{"material": "F-43m CdTe(100) on R-3m LiCoO₂(10-14)", "family": "junctions of semiconductors and insulators", "design": {"substrate": "LiCoO2", "film": "CdTe", "fit": 1}, "method": "One abrupt interface between two stoichiometric slabs in vacuum, at 0 K, with the film strained to the substrate. Indices are on the axes of each space group's standard setting. Each crystal was relaxed beforehand in r²SCAN+rVV10 in VASP. The learned potential PET-MAD ranked its faces and endings, and with D3 chose the arrangement, and but for magnetic metals and some other magnets set the film's thinning and inner displacements and each slab's far face, which DFT holds as they are. r²SCAN+rVV10 in our DFT code (PAW, 480 eV, dipole correction) relaxed up to 6 Å on each side of the interface, and the same atoms of each slab alone, for up to three pairs of endings. The values are those of the pair with the highest work of separation less the cost of its two cuts, which is the potential's less what the bare slabs gain in DFT. Band edges are those of the unstrained bulk crystals in HSE06, plus any spin–orbit shift from r²SCAN in VASP, lined up by the atoms' potentials in each slab's middle, and followed to the interface along any field there.", "check_against_measurements": {"summary": "The valence offsets were compared with published measurements on 103 pairs, whatever face was measured, and the conduction offsets on 40, many of them derived from measured gaps. They were 0.91 and 0.93 eV off (root mean square). Half of the valence offsets were within 0.38 eV, but 19 missed by over 1 eV, and the worst by 3.9 eV. Sorted afterwards, those with a face that is said to be made neutral by a partly filled plane, or with a warning of a field, did no better than predicting no change, and those with a gap of over 6 eV were about 1.2 eV off. The work and the dipole are unchecked. About a fifth of the library was added after this comparison: most of its magnets, ordered alloys and semimetals, every crystal of over 24 atoms, and those with Pr, Nd or a noble gas.", "properties": {"valence offset": {"bar": "missed, with a mean error in a change of 0.92 eV, against a bar of 0.35 and 1.76 for predicting no change", "least_change_taken_as_resolved": "0.95 eV"}, "conduction offset": {"bar": "missed, with a mean error in a change of 0.70 eV, against a bar of 0.35 and 1.42 for predicting no change", "least_change_taken_as_resolved": "0.95 eV"}}}, "known_limit": "Our DFT code often warns that a k-mesh, which is shifted off Γ, lacks the crystal's symmetry. For 107 bulk crystals with that warning, the HSE06 gaps were within 0.1 eV of VASP's. Its effect on the slabs is untested.", "warnings": ["LiCoO₂ is taken to have no magnetic order, and so has no spin here, whether or not r²SCAN would give it a moment.", "Nothing tests how far the two crystals would react in time, or whether this interface could be grown. Other faces, endings or oxygen contents can give very different values."], "caution": "Some of these results are doubtful; see the notes after them.", "substrate": {"formula": "LiCoO2", "space_group": "R-3m", "lattice_lengths_A": [2.803, 2.803, 13.86], "face": "(10-14)", "cells_in_the_ending": 1, "outer_planes_before_relaxing": "LiCoO₂, LiCoO₂ at 2.1 Å", "on_the_relaxed_bare_face": "each element's outermost atom lies at a depth of 0.0 Å for O, 0.0 Å for Li and 0.1 Å for Co", "hse06_gap_eV": 4.25, "r2scan_rvv10_gap_without_spin_orbit_coupling_eV": 1.92, "spin_orbit_coupling_included": false, "bare_ionisation_energy_eV": 6.38, "bare_electron_affinity_eV": 2.13}, "film": {"formula": "CdTe", "space_group": "F-43m", "lattice_lengths_A": [6.527, 6.527, 6.527], "face": "(100)", "cells_in_the_ending": 2, "outer_planes_before_relaxing": "Cd, Te₂ at 1.6 Å", "on_the_relaxed_bare_face": "each element's outermost atom lies at a depth of 0.0 Å for Cd and 0.1 Å for Te", "note": "The lattice lengths are the unstrained crystal's, and the bare levels the strained film's.", "hse06_gap_eV": 1.29, "r2scan_rvv10_gap_without_spin_orbit_coupling_eV": 1.17, "spin_orbit_coupling_included": true, "bare_ionisation_energy_eV": 5.17, "bare_electron_affinity_eV": 3.88}, "fit": "4 cells of CdTe(100) on 5 of LiCoO₂(10-14), with [010] along [3-2-1-1], in 79.1 Å² and 236 atoms; the film is strained by −3.4% and −4.0% in the plane and +5.1% along its normal", "values": {"valence_offset_eV": 1.89, "conduction_offset_eV": -1.07, "work_of_separation_J_per_m2": 0.49, "shortest_distance_across_A": 2.3, "interface_dipole_eV": 0.68, "alignment": "straddling (type I), with the lower conduction edge in CdTe and the higher valence edge in CdTe"}, "standard_errors": {}, "definitions": {"valence_offset_eV": "The film's valence edge less the substrate's.", "conduction_offset_eV": "The film's conduction edge less the substrate's.", "work_of_separation_J_per_m2": "The energy to part the interface into two relaxed slabs, with the film still strained.", "shortest_distance_across_A": "The shortest distance between an atom of the substrate and one of the film.", "interface_dipole_eV": "How far joining raises the film's levels against the substrate's, from where a common vacuum level puts them."}, "search": ["the learned potential PET-MAD, with D3's dispersion, relaxed 32 placings of 2 pairs of endings, and has a work of separation of 0.45 J/m² for this one", "LiCoO₂ ends, before relaxing and in one cell of its face, in LiCoO₂, LiCoO₂ at 2.1 Å", "CdTe(100) is made neutral by a partly filled outer plane, and ends, before relaxing and in 2 cells of its face, in Cd, Te₂ at 1.6 Å"], "other_endings": ["in the same DFT with CdTe ending in Te, Cd₂ at 1.6 Å, which ranks 0.49 J/m² behind: valence offset +0.26 eV, conduction offset −2.70 eV, dipole +0.08 eV and work of separation 0.25 J/m², with a bare ionisation energy of 6.20 eV for CdTe and Te–Co nearest across (its joined cell's furthest atom, of Te, moved 0.75 Å; less sure, for charge in r²SCAN's own bands)"], "bonding": "shortest distance across 2.30 Å (Cd–O, the film's atom first); contacts within 1.17 times their covalent radii and 0.7 Å of both atoms' shortest: Cd–O 2.5 per nm² at 2.30–2.40 Å, Cd–Co 1.3 per nm² at 3.05 Å", "structure": {"cell_A": [[2.803, 5.641, 0.0], [-11.212, 5.641, 0.0], [0.0, 0.0, 53.76]], "symbols": "O Li Co O O Li Co O O Li Co O O Li Co O O Li Co O O Li Co O O Li Co O O Li Co O O Li Co O O Li Co O O Li Co O O Li Co O O Li Co O O Li Co O O Li Co O O Li Co O O Li Co O O Li Co O O Li Co O O Li Co O O Li Co O O Li Co O O Li Co O O Li Co O O Li Co O O Li Co O O Li Co O O Li Co O O Li Co O O Li Co O O Li Co O O Li Co O O Li Co O O Li Co O O Li Co O O Li Co O O Li Co O O Li Co O O Li Co O O Li Co O O Li Co O O Li Co O O Li Co O O Li Co O O Li Co O Cd Te Te Cd Cd Te Te Cd Cd Te Te Cd Cd Te Te Cd Cd Te Te Cd Cd Te Te Cd Cd Te Te Cd Cd Te Te Cd Cd Te Te Cd Cd Te Te Cd Cd Te Te Cd Cd Te Te Cd Cd Te Te Cd Cd Te Te Cd", "substrate_atoms": 180, "positions_from_the_learned_potential_A": [[-7.01, 7.35, 7.01], [-8.41, 5.85, 7.01], [-8.41, 8.59, 7.11], [-7.01, 9.91, 7.12], [-8.41, 8.72, 8.94], [-7.01, 7.14, 9.01], [-7.01, 10.01, 9.04], [-5.61, 5.65, 9.14], [-7.01, 10.09, 10.97], [-8.41, 8.57, 11.05], [-8.41, 5.75, 11.05], [-7.01, 7.05, 11.12], [-8.41, 5.84, 12.96], [-7.01, 9.96, 13.04], [-7.01, 7.14, 13.04], [-5.61, 8.44, 13.11], [-7.01, 7.23, 14.95], [-8.41, 5.71, 15.02], [-8.41, 8.53, 15.02], [-7.01, 9.83, 15.1], [-8.41, 8.62, 16.93], [-7.01, 7.1, 17.01], [-7.01, 9.92, 17.01], [-8.41, 5.58, 17.09], [-7.0, 10.01, 18.92], [-8.41, 8.48, 18.98], [-8.41, 5.67, 19.0], [-7.01, 6.97, 19.11], [-8.42, 5.76, 20.91], [-7.01, 9.89, 21.07], [-7.01, 7.04, 21.02], [-5.62, 8.33, 21.14], [-7.01, 7.12, 22.99], [-8.46, 5.49, 22.99], [-8.41, 8.48, 22.93], [-7.01, 9.7, 23.08], [-4.2, 7.35, 7.01], [-5.61, 5.85, 7.01], [-5.61, 8.59, 7.11], [-7.01, 4.27, 7.12], [-5.61, 8.72, 8.94], [-4.21, 7.14, 9.01], [-7.01, 4.37, 9.04], [-2.8, 5.65, 9.14], [-7.01, 4.44, 10.97], [-5.61, 8.57, 11.05], [-5.61, 5.75, 11.05], [-4.2, 7.05, 11.12], [-5.61, 5.84, 12.96], [-7.01, 4.32, 13.04], [-4.2, 7.14, 13.04], [-2.8, 8.44, 13.11], [-4.2, 7.23, 14.95], [-5.61, 5.71, 15.02], [-5.61, 8.53, 15.02], [-7.01, 4.19, 15.1], [-5.61, 8.62, 16.93], [-4.2, 7.1, 17.01], [-7.01, 4.28, 17.01], [-5.61, 5.58, 17.09], [-7.01, 4.37, 18.92], [-5.61, 8.48, 18.98], [-5.61, 5.67, 19.0], [-4.21, 6.97, 19.07], [-5.6, 5.76, 20.91], [-7.03, 4.25, 21.04], [-4.2, 7.06, 21.0], [-2.8, 8.33, 21.09], [-4.18, 7.13, 22.89], [-5.58, 5.51, 22.95], [-5.57, 8.45, 23.01], [-7.0, 4.09, 23.0], [-1.4, 7.35, 7.01], [-2.8, 5.85, 7.01], [-5.61, 2.95, 7.11], [-4.2, 4.27, 7.12], [-5.61, 3.08, 8.94], [-1.4, 7.14, 9.01], [-4.2, 4.37, 9.04], [0.0, 5.65, 9.14], [-4.2, 4.44, 10.97], [-5.61, 2.92, 11.05], [-2.8, 5.75, 11.05], [-1.4, 7.05, 11.12], [-2.8, 5.84, 12.96], [-4.2, 4.32, 13.04], [-1.4, 7.14, 13.04], [-2.8, 2.8, 13.11], [-1.4, 7.23, 14.95], [-2.8, 5.71, 15.02], [-5.61, 2.89, 15.02], [-4.2, 4.19, 15.1], [-5.61, 2.98, 16.93], [-1.4, 7.1, 17.01], [-4.2, 4.28, 17.01], [-2.8, 5.58, 17.09], [-4.2, 4.37, 18.92], [-5.61, 2.84, 18.97], [-2.8, 5.67, 19.0], [-1.4, 6.97, 19.08], [-2.79, 5.77, 20.9], [-4.2, 4.24, 21.0], [-1.39, 7.06, 21.0], [-2.78, 2.7, 21.12], [-1.4, 7.15, 22.91], [-2.87, 5.59, 22.94], [-5.6, 2.84, 22.94], [-4.21, 4.1, 22.94], [-9.81, 7.35, 7.01], [0.0, 0.21, 7.01], [0.0, 2.95, 7.11], [1.4, 4.27, 7.12], [0.0, 3.08, 8.94], [-9.81, 7.14, 9.01], [1.4, 4.37, 9.04], [-8.41, 5.65, 9.14], [1.4, 4.44, 10.97], [0.0, 2.92, 11.05], [0.0, 0.1, 11.05], [-9.81, 7.05, 11.12], [0.0, 0.2, 12.96], [1.4, 4.32, 13.04], [-9.81, 7.14, 13.04], [-8.41, 8.44, 13.11], [-9.81, 7.23, 14.95], [0.0, 0.07, 15.02], [0.0, 2.89, 15.02], [1.4, 4.19, 15.1], [0.0, 2.98, 16.93], [-9.81, 7.1, 17.01], [1.4, 4.28, 17.01], [-8.41, 11.22, 17.09], [1.4, 4.37, 18.92], [-0.01, 2.84, 18.97], [0.0, 0.03, 19.0], [-9.81, 6.96, 19.06], [0.0, 0.12, 20.91], [1.41, 4.27, 21.02], [-9.81, 7.05, 20.99], [-8.39, 8.31, 21.09], [-9.82, 7.16, 22.88], [-8.4, 11.21, 23.16], [0.02, 2.81, 22.94], [1.41, 4.06, 22.99], [-1.4, 1.71, 7.01], [0.0, 5.85, 7.01], [-2.8, 2.95, 7.11], [-1.4, 4.27, 7.12], [-2.8, 3.08, 8.94], [-1.4, 1.5, 9.01], [-1.4, 4.37, 9.04], [0.0, 0.01, 9.14], [-1.4, 4.44, 10.97], [-2.8, 2.92, 11.05], [0.0, 5.75, 11.05], [-1.4, 1.4, 11.12], [0.0, 5.84, 12.96], [-1.4, 4.32, 13.04], [-1.4, 1.5, 13.04], [-0.0, 2.8, 13.11], [-1.4, 1.59, 14.95], [0.0, 5.71, 15.02], [-2.8, 2.89, 15.02], [-1.4, 4.19, 15.1], [-2.8, 2.98, 16.93], [-1.4, 1.46, 17.01], [-1.4, 4.28, 17.01], [-0.0, 5.58, 17.09], [-1.4, 4.37, 18.92], [-2.8, 2.84, 18.97], [0.0, 5.67, 19.0], [-1.4, 1.33, 19.09], [0.0, 5.76, 20.92], [-1.4, 4.26, 21.05], [-1.4, 1.41, 21.02], [-0.01, 2.69, 21.09], [-1.39, 1.51, 22.94], [0.08, 5.61, 23.01], [-2.83, 2.82, 22.98], [-1.4, 4.1, 23.13], [-4.3, 5.68, 46.75], [-3.47, 3.2, 46.69], [0.49, 5.34, 46.67], [2.72, 5.68, 44.92], [-1.49, 4.26, 44.92], [-2.21, 6.37, 43.2], [-0.78, 2.15, 43.2], [1.31, 2.86, 41.48], [-0.09, 7.09, 41.48], [-3.6, 3.57, 39.78], [0.61, 4.98, 39.78], [-2.9, 8.5, 38.06], [-1.49, 4.27, 38.06], [-2.2, 6.39, 36.35], [-0.79, 2.16, 36.35], [1.31, 2.86, 34.63], [-0.09, 7.09, 34.63], [-3.6, 3.57, 32.92], [0.61, 4.98, 32.92], [-2.9, 8.5, 31.2], [-1.49, 4.27, 31.2], [-2.3, 6.35, 29.49], [-0.79, 2.17, 29.54], [-4.31, 5.67, 27.61], [-0.13, 7.09, 27.89], [-3.87, 3.34, 26.03], [0.97, 5.14, 26.18], [-1.42, 4.23, 25.42], [1.31, 2.86, 46.75], [-9.08, 6.02, 46.69], [-5.12, 8.16, 46.67], [-2.88, 8.5, 44.92], [-7.1, 7.08, 44.92], [-7.81, 9.2, 43.2], [-6.38, 4.97, 43.2], [-4.3, 5.68, 41.48], [-5.7, 9.91, 41.48], [-9.2, 6.39, 39.78], [-5.0, 7.8, 39.78], [2.71, 5.68, 38.06], [-7.1, 7.09, 38.06], [-7.8, 9.21, 36.35], [-6.4, 4.98, 36.35], [-4.3, 5.68, 34.63], [-5.7, 9.91, 34.63], [-9.2, 6.39, 32.92], [-5.0, 7.8, 32.92], [2.71, 5.68, 31.2], [-7.1, 7.09, 31.2], [-7.8, 9.19, 29.52], [-6.36, 5.0, 29.46], [1.31, 2.86, 27.8], [-5.7, 9.91, 27.81], [-9.59, 6.25, 26.11], [-4.73, 7.99, 25.96], [-7.16, 7.07, 25.39]], "relaxed_positions_A": [[-7.01, 7.35, 7.01], [-8.41, 5.85, 7.01], [-8.41, 8.59, 7.11], [-7.01, 9.91, 7.12], [-8.41, 8.72, 8.94], [-7.01, 7.14, 9.01], [-7.01, 10.01, 9.04], [-5.61, 5.65, 9.14], [-7.01, 10.09, 10.97], [-8.41, 8.57, 11.05], [-8.41, 5.75, 11.05], [-7.01, 7.05, 11.12], [-8.41, 5.84, 12.96], [-7.01, 9.96, 13.04], [-7.01, 7.14, 13.04], [-5.61, 8.44, 13.11], [-7.01, 7.23, 14.95], [-8.41, 5.71, 15.02], [-8.41, 8.53, 15.02], [-7.01, 9.83, 15.1], [-8.41, 8.62, 16.93], [-7.01, 7.1, 17.01], [-7.01, 9.92, 17.01], [-8.41, 5.58, 17.09], [-7.01, 10.02, 18.92], [-8.41, 8.49, 18.98], [-8.41, 5.67, 19.0], [-7.01, 6.97, 19.1], [-8.42, 5.76, 20.91], [-7.01, 9.9, 21.06], [-7.01, 7.05, 21.02], [-5.62, 8.34, 21.13], [-7.0, 7.11, 22.97], [-8.45, 5.5, 22.99], [-8.42, 8.48, 22.93], [-7.02, 9.69, 23.08], [-4.2, 7.35, 7.01], [-5.61, 5.85, 7.01], [-5.61, 8.59, 7.11], [-7.01, 4.27, 7.12], [-5.61, 8.72, 8.94], [-4.21, 7.14, 9.01], [-7.01, 4.37, 9.04], [-2.8, 5.65, 9.14], [-7.01, 4.44, 10.97], [-5.61, 8.57, 11.05], [-5.61, 5.75, 11.05], [-4.2, 7.05, 11.12], [-5.61, 5.84, 12.96], [-7.01, 4.32, 13.04], [-4.2, 7.14, 13.04], [-2.8, 8.44, 13.11], [-4.2, 7.23, 14.95], [-5.61, 5.71, 15.02], [-5.61, 8.53, 15.02], [-7.01, 4.19, 15.1], [-5.61, 8.62, 16.93], [-4.2, 7.1, 17.01], [-7.01, 4.28, 17.01], [-5.61, 5.58, 17.09], [-7.01, 4.38, 18.92], [-5.61, 8.49, 18.99], [-5.61, 5.68, 19.0], [-4.21, 6.98, 19.07], [-5.6, 5.77, 20.9], [-7.02, 4.25, 21.02], [-4.2, 7.07, 20.99], [-2.8, 8.34, 21.09], [-4.18, 7.14, 22.88], [-5.58, 5.52, 22.94], [-5.57, 8.45, 23.01], [-7.0, 4.09, 22.99], [-1.4, 7.35, 7.01], [-2.8, 5.85, 7.01], [-5.61, 2.95, 7.11], [-4.2, 4.27, 7.12], [-5.61, 3.08, 8.94], [-1.4, 7.14, 9.01], [-4.2, 4.37, 9.04], [0.0, 5.65, 9.14], [-4.2, 4.44, 10.97], [-5.61, 2.92, 11.05], [-2.8, 5.75, 11.05], [-1.4, 7.05, 11.12], [-2.8, 5.84, 12.96], [-4.2, 4.32, 13.04], [-1.4, 7.14, 13.04], [-2.8, 2.8, 13.11], [-1.4, 7.23, 14.95], [-2.8, 5.71, 15.02], [-5.61, 2.89, 15.02], [-4.2, 4.19, 15.1], [-5.61, 2.98, 16.93], [-1.4, 7.1, 17.01], [-4.2, 4.28, 17.01], [-2.8, 5.58, 17.09], [-4.2, 4.38, 18.92], [-5.61, 2.85, 18.98], [-2.8, 5.68, 19.0], [-1.4, 6.98, 19.07], [-2.79, 5.78, 20.89], [-4.2, 4.26, 20.98], [-1.4, 7.07, 21.0], [-2.78, 2.71, 21.12], [-1.4, 7.16, 22.89], [-2.87, 5.6, 22.92], [-5.6, 2.85, 22.93], [-4.22, 4.11, 22.91], [-9.81, 7.35, 7.01], [0.0, 0.21, 7.01], [0.0, 2.95, 7.11], [1.4, 4.27, 7.12], [0.0, 3.08, 8.94], [-9.81, 7.14, 9.01], [1.4, 4.37, 9.04], [-8.41, 5.65, 9.14], [1.4, 4.44, 10.97], [0.0, 2.92, 11.05], [0.0, 0.1, 11.05], [-9.81, 7.05, 11.12], [0.0, 0.2, 12.96], [1.4, 4.32, 13.04], [-9.81, 7.14, 13.04], [-8.41, 8.44, 13.11], [-9.81, 7.23, 14.95], [0.0, 0.07, 15.02], [0.0, 2.89, 15.02], [1.4, 4.19, 15.1], [0.0, 2.98, 16.93], [-9.81, 7.1, 17.01], [1.4, 4.28, 17.01], [-8.41, 11.22, 17.09], [1.4, 4.37, 18.93], [-0.0, 2.85, 18.97], [-0.0, 0.03, 19.0], [-9.81, 6.97, 19.06], [0.0, 0.13, 20.9], [1.41, 4.29, 21.01], [-9.81, 7.06, 20.98], [-8.4, 8.32, 21.1], [-9.82, 7.16, 22.86], [-8.4, 11.21, 23.16], [0.02, 2.83, 22.94], [1.42, 4.06, 22.97], [-1.4, 1.71, 7.01], [0.0, 5.85, 7.01], [-2.8, 2.95, 7.11], [-1.4, 4.27, 7.12], [-2.8, 3.08, 8.94], [-1.4, 1.5, 9.01], [-1.4, 4.37, 9.04], [0.0, 0.01, 9.14], [-1.4, 4.44, 10.97], [-2.8, 2.92, 11.05], [0.0, 5.75, 11.05], [-1.4, 1.4, 11.12], [0.0, 5.84, 12.96], [-1.4, 4.32, 13.04], [-1.4, 1.5, 13.04], [0.0, 2.8, 13.11], [-1.4, 1.59, 14.95], [0.0, 5.71, 15.02], [-2.8, 2.89, 15.02], [-1.4, 4.19, 15.1], [-2.8, 2.98, 16.93], [-1.4, 1.46, 17.01], [-1.4, 4.28, 17.01], [0.0, 5.58, 17.09], [-1.4, 4.38, 18.92], [-2.8, 2.85, 18.98], [0.0, 5.68, 19.0], [-1.4, 1.33, 19.09], [-0.0, 5.77, 20.91], [-1.4, 4.27, 21.04], [-1.4, 1.42, 21.02], [-0.01, 2.71, 21.1], [-1.4, 1.52, 22.94], [0.07, 5.62, 23.01], [-2.84, 2.83, 23.0], [-1.39, 4.11, 23.12], [-4.31, 5.67, 46.74], [-3.48, 3.18, 46.67], [0.47, 5.33, 46.66], [2.71, 5.66, 44.91], [-1.51, 4.25, 44.91], [-2.22, 6.36, 43.19], [-0.79, 2.14, 43.19], [1.29, 2.85, 41.47], [-0.11, 7.08, 41.47], [-3.61, 3.55, 39.77], [0.59, 4.96, 39.77], [-2.91, 8.49, 38.04], [-1.51, 4.26, 38.04], [-2.21, 6.37, 36.34], [-0.81, 2.14, 36.34], [1.29, 2.85, 34.61], [-0.11, 7.08, 34.61], [-3.61, 3.55, 32.91], [0.59, 4.96, 32.91], [-2.91, 8.49, 31.18], [-1.51, 4.26, 31.18], [-2.31, 6.33, 29.47], [-0.8, 2.17, 29.52], [-4.32, 5.64, 27.59], [-0.13, 7.05, 27.89], [-3.89, 3.29, 25.99], [0.96, 5.12, 26.17], [-1.42, 4.19, 25.42], [1.29, 2.85, 46.74], [-9.09, 6.0, 46.67], [-5.13, 8.15, 46.66], [-2.9, 8.48, 44.91], [-7.11, 7.07, 44.91], [-7.83, 9.18, 43.19], [-6.4, 4.96, 43.19], [-4.31, 5.67, 41.47], [-5.71, 9.9, 41.47], [-9.22, 6.37, 39.77], [-5.01, 7.78, 39.77], [2.7, 5.67, 38.04], [-7.11, 7.08, 38.04], [-7.82, 9.2, 36.34], [-6.41, 4.96, 36.34], [-4.31, 5.67, 34.61], [-5.71, 9.9, 34.61], [-9.22, 6.37, 32.91], [-5.01, 7.78, 32.91], [2.7, 5.67, 31.18], [-7.11, 7.08, 31.18], [-7.79, 9.19, 29.5], [-6.37, 4.99, 29.44], [1.31, 2.85, 27.8], [-5.71, 9.93, 27.78], [-9.6, 6.28, 26.07], [-4.71, 7.98, 25.94], [-7.18, 7.12, 25.37]], "largest_force_eV_per_A": 0.033}, "notes_on_the_results": {"warnings": ["CdTe's bare levels, and so the dipole, are those of its partly filled plane, and may be far from a real surface's. So may the line-up, where the crystals hardly bond.", "Alone, the slab of CdTe has rearranged, moving an atom of Cd by 1.6 Å, much as in the joined cell. Its bare levels are that slab's, and the work is measured against it."]}, "run_times": ["structure search with the learned potential PET-MAD and D3 (236 atoms): 583 s on 16 vCPUs (AMD EPYC).", "r²SCAN+rVV10 potentials and edges of a bulk crystal in our DFT code, 2 runs (2 to 4 atoms): 4 to 6 s each on 16 vCPUs (AMD EPYC).", "HSE06 band edges of a bulk crystal in our DFT code, 2 runs (2 to 4 atoms): 6 to 9 s each on 16 vCPUs (AMD EPYC).", "r²SCAN+rVV10 relaxation of a slab in our DFT code, 5 runs (56 to 236 atoms): 70 to 1,776 s each on 16 vCPUs (AMD EPYC).", "r²SCAN+rVV10 single point of a slab in our DFT code, 5 runs (56 to 236 atoms): 62 to 451 s each on 16 vCPUs (AMD EPYC, Intel Xeon)."]}